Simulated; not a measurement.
{"property": "nucleation of a metal on a surface: a small cluster, flat against heaped", "metal": "Cu", "atoms": 3, "substrate": "Pt(111)", "series": ["Cu clusters on Pt(111), by the number of atoms", "Clusters of 3 atoms on Pt(111), by the metal", "Clusters of 3 Cu atoms, by the substrate"], "slab": "The slab was cut from the bulk crystal, and its lowest 32 atoms are held. Its cell has 64 atoms.", "method": "Plane-wave PAW DFT, with a dipole correction, a 3×3 k-mesh and 0.15 eV of Gaussian smearing, from which the energies are extrapolated to none. r²SCAN+rVV10 (cutoff 570 eV) chose the structures. RPBE (420 eV) and PBEsol (420 eV) relaxed those again wherever they give a value, with no wider search. Each of these has its own lattice constant. In the DFT code each final energy had a search for lower electronic states with collinear spins, which doesn't try every magnetic order. There is no spin–orbit, zero-point or thermal term, and no vibrations were calculated. The free atom is in each method's lowest state, which needn't be the real atom's.", "search": "The learned potentials PET-MAD-S v1.6.0 and PET-OMat-S v1.0.0 (with D3) relaxed 200 random, grown and altered starts, and any that split or came within 4.3 Å of its periodic image was dropped. r²SCAN+rVV10 at 450 eV on a 2×2 k-mesh shifted off Γ began to relax 11 of their low structures, and went on with 7, of which 2 had the full settings. A potential also chose some of the relaxations' steps, but every structure here ends on DFT's own forces (at most 0.06 eV/Å, or 0.08 in the other relaxed methods).", "definitions": "A cluster is heaped if an atom sits on top of others, or stands over 1.2 Å above one and clearly further from the slab, so an upright one counts. Any other is called flat, and can be tilted, puckered or even three-dimensional. Either may be a saddle. One under which a bond of the slab has parted counts apart, as reacted. Reactions, alloying and defects weren't searched for. But for their difference, the energies are of the lower of flat and heaped, and a positive binding is a gain.", "known_errors": "This method missed our own marks against measurements. In r²SCAN+rVV10, dimers' binding on metals had a median error of 47% (0.09 eV; always guessing the measured median gives 34%), too strong in 6 of 14, with the right sign in 10 of 11 changes over 0.1 eV. Lone atoms' binding, nearly all on metals, had a median error of 26% (0.53 eV; always guessing the measured median gives 15%), too strong in 21 of 26, with the right sign in 48 of 62 changes over 0.1 eV. Whether the flat cluster of six is the lower gave the observed wetting in 50 of 59 pairs, and wrongly said 'wets' in 9 and 'does not wet' in 0, while guessing that metals alone are wetted gets 50. No nitride, silica or passivated face was among these. A search of twice the effort from another seed, on 25 random pairs of this sort, ended over 0.1 eV lower for 8 of 129 structures and as much higher for 1 (by at most 1.2 eV, or 11% of that one's binding against free atoms). It found 6 forms that the first hadn't, and missed 3. With a denser mesh (and a metal one layer thicker) or a wider sheet, the binding per atom of 12 clusters of four against free atoms moved by at most 0.09 eV (2%). Heaped less flat moved by at most 0.11 eV (10% of its mean size), but for one case whose new search missed the lowest heap, by 2.0 eV.", "doubts": ["Some of these results are doubtful; see the notes after them."], "energies_eV": {"heaped less flat, for the whole cluster (positive if flat is lower)": {"r²SCAN+rVV10": 1.54, "RPBE": 1.06, "PBEsol": 1.45}, "binding per atom, against lone adatoms": {"r²SCAN+rVV10": 0.16, "RPBE": 0.1, "PBEsol": 0.18}, "binding of the last atom, against a lone adatom": {"r²SCAN+rVV10": 0.38, "RPBE": 0.26, "PBEsol": 0.42}, "energy per atom over the bulk metal": {"r²SCAN+rVV10": 0.25, "RPBE": 0.15, "PBEsol": 0.29}, "binding per atom, against free atoms": {"r²SCAN+rVV10": 3.89, "RPBE": 2.89, "PBEsol": 3.78}}, "agreement_on_the_sign": {"heaped less flat, for the whole cluster (positive if flat is lower)": "all 3 methods agree", "binding per atom, against lone adatoms": "all 3 methods agree"}, "structures_in_r²SCAN+rVV10": {"surface_cell_ang": [[11.1, 0.0], [5.55, 9.62]], "flat": {"shape": "planar", "raised_atoms": 0, "distances_between_neighbours_ang": [2.51, 2.51, 2.51], "each_atom's_nearest_in_the_slab_ang": ["Pt 2.49, Pt 2.49, Pt 2.56", "Pt 2.49, Pt 2.49, Pt 2.56", "Pt 2.49, Pt 2.49, Pt 2.56"], "heights_over_the_clean_slab's_highest_atom_but_H_ang": [1.89, 1.89, 1.89], "largest_move_of_a_slab_atom_but_H_ang": 0.11, "bader_charge_e": 0.81, "atoms'_Hirshfeld_moments_muB": [0.0, 0.0, 0.0], "moment_of_the_cell_muB": 0.0, "work_function_eV": 4.93, "binding_within_the_cluster_lifted_off_and_frozen_eV": 3.61, "binding_of_that_frozen_cluster_to_the_slab_eV": 8.05, "distance_to_its_periodic_image_ang": 8.6, "atoms_from_its_middle_ang": ["Cu 1.26 -0.72 0.00", "Cu 0.00 1.45 0.00", "Cu -1.26 -0.72 0.00"], "nearest_slab_atoms_ang": ["Pt -1.47 0.85 -1.92", "Pt 0.00 -1.70 -1.92", "Pt 1.48 0.85 -1.92", "Pt -2.82 -1.63 -1.82", "Pt 2.82 -1.62 -1.82", "Pt 0.00 3.25 -1.82"]}, "heaped": {"shape": "planar", "raised_atoms": 1, "distances_between_neighbours_ang": [2.3, 2.3, 2.53], "each_atom's_nearest_in_the_slab_ang": ["Pt 4.00", "Pt 2.50, Pt 2.52, Pt 2.53", "Pt 2.50, Pt 2.52, Pt 2.53"], "heights_over_the_clean_slab's_highest_atom_but_H_ang": [3.82, 1.9, 1.9], "largest_move_of_a_slab_atom_but_H_ang": 0.1, "bader_charge_e": 0.58, "atoms'_Hirshfeld_moments_muB": [0.0, 0.0, 0.0], "moment_of_the_cell_muB": 0.0, "work_function_eV": 4.88, "binding_within_the_cluster_lifted_off_and_frozen_eV": 3.93, "binding_of_that_frozen_cluster_to_the_slab_eV": 6.18, "distance_to_its_periodic_image_ang": 8.6, "atoms_from_its_middle_ang": ["Cu 0.03 -0.02 1.28", "Cu -0.65 -1.09 -0.64", "Cu 0.62 1.10 -0.64"], "nearest_slab_atoms_ang": ["Pt -0.77 0.44 -2.61", "Pt 2.13 0.39 -2.53", "Pt 0.73 -2.04 -2.53", "Pt -2.11 -2.03 -2.48", "Pt 0.70 2.84 -2.48"]}}, "lone_adatom": {"binding_against_the_free_atom_eV": {"r²SCAN+rVV10": 3.73, "RPBE": 2.79, "PBEsol": 3.6}, "in_r²SCAN+rVV10": {"each_atom's_nearest_in_the_slab_ang": ["Pt 2.46, Pt 2.47, Pt 2.47"], "heights_over_the_clean_slab's_highest_atom_but_H_ang": [1.83], "largest_move_of_a_slab_atom_but_H_ang": 0.08, "bader_charge_e": 0.39, "atoms'_Hirshfeld_moments_muB": [0.0], "moment_of_the_cell_muB": 0.0, "work_function_eV": 5.26}}, "free_atom's_unpaired_electrons": {"r²SCAN+rVV10": 1.0, "RPBE": 1.0, "PBEsol": 1.0}, "bulk_metal_cohesive_energy_eV": {"r²SCAN+rVV10": 4.14, "RPBE": 3.04, "PBEsol": 4.08}, "clean_slab_in_r²SCAN+rVV10": {"work_function_eV": 5.83}, "other_runs": "Those of the lone adatom, the clean slab and the other references are in this pair's record of two atoms, and each smaller cluster's in its own.", "notes_on_the_results": {"doubts": ["The program questioned the state or energy of the lone adatom in r²SCAN+rVV10 (unconfirmed_nonmagnetic_state), the flat cluster of 2 in r²SCAN+rVV10 (unconfirmed_nonmagnetic_state), the flat cluster in r²SCAN+rVV10 (unconfirmed_nonmagnetic_state), the heaped cluster in r²SCAN+rVV10 (unconfirmed_nonmagnetic_state) and the clean slab in r²SCAN+rVV10 (unconfirmed_nonmagnetic_state)."]}, "run_times": ["search for a cluster's structures on the learned potential PET-MAD-S v1.6.0 (67 atoms): 349 s on 8 vCPUs (Intel Xeon).", "search for a cluster's structures on the learned potential PET-OMat-S v1.0.0 (67 atoms): 141 s on 8 vCPUs (AMD EPYC).", "r²SCAN+rVV10 points of a first look at a cluster (first steps chosen on PET-MAD-S v1.6.0, corrected to them), in the DFT code, 4 runs (67 atoms): 90 to 153 s each on 8 vCPUs (AMD EPYC, Intel Xeon).", "r²SCAN+rVV10 points of a first look at a cluster (first steps chosen on PET-OMat-S v1.0.0, corrected to them), in the DFT code, 7 runs (67 atoms): 80 to 174 s each on 8 vCPUs (AMD EPYC, Intel Xeon).", "r²SCAN+rVV10 points that relax a cluster (first steps chosen on PET-OMat-S v1.0.0, corrected to them), in the DFT code, 6 runs (67 atoms): 64 to 561 s each on 8 vCPUs (Intel Xeon).", "r²SCAN+rVV10 points that relax a cluster, with the search for lower states (first steps chosen on PET-OMat-S v1.0.0, corrected to them), in the DFT code, 2 runs (67 atoms): 3,776 to 4,632 s each on 16 vCPUs (Intel Xeon).", "RPBE points that relax a cluster, with the search for lower states (first steps chosen on PET-OMat-S v1.0.0, corrected to them), in the DFT code, 2 runs (67 atoms): 451 to 681 s each on 16 vCPUs (Intel Xeon).", "PBEsol points that relax a cluster, with the search for lower states (first steps chosen on PET-OMat-S v1.0.0, corrected to them), in the DFT code, 2 runs (67 atoms): 259 to 289 s each on 16 vCPUs (AMD EPYC).", "r²SCAN+rVV10 single points of a cluster lifted off its slab, with the search for lower states, in the DFT code, 2 runs (3 atoms): 83 to 161 s each on 8 vCPUs (Intel Xeon)."]}